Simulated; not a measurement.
{"material": "Cmc2₁ Si₂N₂O(110) on P4₂/mnm TiO₂(110)", "family": "junctions of semiconductors and insulators", "design": {"substrate": "TiO2", "film": "Si2N2O", "fit": 1}, "method": "One abrupt interface between two stoichiometric slabs in vacuum, at 0 K, with the film strained to the substrate. Each crystal was relaxed beforehand in r²SCAN+rVV10 in VASP. The learned potential PET-MAD ranked its faces and endings, and with D3 chose the arrangement, and but for a ferromagnet set the film's thinning and inner displacements and each slab's far face, which DFT holds as they are. r²SCAN+rVV10 in our DFT code (PAW, 480 eV, dipole correction) relaxed up to 6 Å on each side of the interface, and the same atoms of each slab alone, for up to three pairs of endings. The values are those of the pair with the highest work of separation less what its two cuts cost in the potential. Band edges are those of the unstrained bulk crystals in HSE06, plus any spin–orbit shift from r²SCAN in VASP, lined up by the atoms' potentials in each slab's middle, and followed to the interface along any field there.", "check_against_measurements": {"summary": "The valence offsets were compared with published measurements on 103 pairs, whatever face was measured, and the conduction offsets on 40, many of them derived from measured gaps. They were 0.91 and 0.93 eV off (root mean square). Half of the valence offsets were within 0.38 eV, but 19 missed by over 1 eV, and the worst by 3.9 eV. Sorted afterwards, those with a face that is said to be made neutral by a partly filled plane, or with a warning of a field, did no better than predicting no change, and those with a gap of over 6 eV were about 1.2 eV off. The work and the dipole are unchecked. About a fifth of the library was added after this comparison: most of its magnets, ordered alloys and semimetals, every crystal of over 24 atoms, and those with Pr, Nd or a noble gas.", "properties": {"valence offset": {"bar": "missed, with a mean error in a change of 0.92 eV, against a bar of 0.35 and 1.76 for predicting no change", "least_change_taken_as_resolved": "0.95 eV"}, "conduction offset": {"bar": "missed, with a mean error in a change of 0.70 eV, against a bar of 0.35 and 1.42 for predicting no change", "least_change_taken_as_resolved": "0.95 eV"}}}, "warnings": ["Nothing tests whether the two crystals would react, or whether this interface could be grown. Other faces, endings or oxygen contents can give very different values."], "caution": "Some of these results are doubtful; see the notes after them.", "substrate": {"formula": "TiO2", "space_group": "P4_2/mnm", "lattice_lengths_A": [4.587, 4.587, 2.957], "face": "(110)", "cells_in_the_ending": 1, "outer_planes_before_relaxing": "O, Ti₂O₂ at 1.3 Å, O at 2.5 Å", "hse06_gap_eV": 3.37, "spin_orbit_coupling_included": false, "bare_ionisation_energy_eV": 8.06, "bare_electron_affinity_eV": 4.69}, "film": {"formula": "Si2N2O", "space_group": "Cmc2_1", "lattice_lengths_A": [8.874, 5.489, 4.849], "face": "(110)", "cells_in_the_ending": 1, "outer_planes_before_relaxing": "SiN, O at 0.6 Å, N at 1.2 Å, Si₂ at 1.6 Å", "hse06_gap_eV": 6.65, "spin_orbit_coupling_included": false, "bare_ionisation_energy_eV": 7.91, "bare_electron_affinity_eV": 1.26}, "fit": "3 cells of Si₂N₂O(110) on 4 of TiO₂(110), with [1-12] along [1-11], in 76.7 Å² and 264 atoms; the film is strained by +3.3% and −2.1% in the plane and −1.0% along its normal", "values": {"valence_offset_eV": 1.27, "conduction_offset_eV": 4.54, "work_of_separation_J_per_m2": 1.47, "shortest_distance_across_A": 1.65, "interface_dipole_eV": 1.11, "alignment": "staggered (type II), with the lower conduction edge in TiO₂ and the higher valence edge in Si₂N₂O"}, "standard_errors": {}, "definitions": {"valence_offset_eV": "The film's valence edge less the substrate's.", "conduction_offset_eV": "The film's conduction edge less the substrate's.", "work_of_separation_J_per_m2": "The energy to part the interface into two relaxed slabs, with the film still strained.", "shortest_distance_across_A": "The shortest distance between an atom of the substrate and one of the film.", "interface_dipole_eV": "How far joining raises the film's levels against the substrate's, from where a common vacuum level puts them."}, "search": ["the learned potential PET-MAD, with D3's dispersion, relaxed 32 placings, and has a work of separation of 1.66 J/m² for this one", "TiO₂ ends, before relaxing and in one cell of its face, in O, Ti₂O₂ at 1.3 Å, O at 2.5 Å", "Si₂N₂O ends, before relaxing and in one cell of its face, in SiN, O at 0.6 Å, N at 1.2 Å, Si₂ at 1.6 Å"], "other_endings": [], "bonding": "shortest distance across 1.65 Å (Si–O, the film's atom first); contacts within 1.17 times their covalent radii and 0.7 Å of both atoms' shortest: Si–O 3.9 per nm² at 1.65–1.72 Å, N–Ti 2.6 per nm² at 1.89–1.94 Å", "structure": {"cell_A": [[2.957, 6.488, 0.0], [-8.872, 6.488, 0.0], [0.0, 0.0, 50.4]], "symbols": "O Ti Ti O O O O Ti Ti O O O O Ti Ti O O O O Ti Ti O O O O Ti Ti O O O O Ti Ti O O O O Ti Ti O O O O Ti Ti O O O O Ti Ti O O O O Ti Ti O O O O Ti Ti O O O O Ti Ti O O O O Ti Ti O O O O Ti Ti O O O O Ti Ti O O O O Ti Ti O O O O Ti Ti O O O O Ti Ti O O O O Ti Ti O O O O Ti Ti O O O O Ti Ti O O O O Ti Ti O O O O Ti Ti O O O O Ti Ti O O O N Si O N Si Si N O Si N N Si O N Si Si N O Si N N Si O N Si Si N O Si N N Si O N Si Si N O Si N N Si O N Si Si N O Si N N Si O N Si Si N O Si N N Si O N Si Si N O Si N N Si O N Si Si N O Si N N Si O N Si Si N O Si N N Si O N Si Si N O Si N N Si O N Si Si N O Si N N Si O N Si Si N O Si N", "substrate_atoms": 144, "positions_from_the_learned_potential_A": [[-5.9, 6.48, 6.57], [-5.91, 9.73, 8.02], [-4.42, 6.49, 7.63], [-4.43, 8.51, 7.7], [-4.43, 10.95, 7.7], [-5.91, 6.49, 9.11], [-5.91, 9.73, 9.82], [-5.9, 6.49, 10.96], [-4.44, 9.73, 11.18], [-4.44, 11.67, 11.07], [-4.44, 7.79, 11.07], [-5.91, 9.73, 12.35], [-5.91, 6.49, 13.06], [-5.91, 9.73, 14.33], [-4.44, 6.49, 14.33], [-4.44, 8.46, 14.33], [-4.44, 11.0, 14.33], [-5.91, 6.49, 15.6], [-5.91, 9.73, 16.3], [-5.91, 6.49, 17.57], [-4.44, 9.73, 17.57], [-4.44, 11.71, 17.57], [-4.44, 7.76, 17.57], [-5.91, 9.73, 18.84], [-5.91, 6.49, 19.55], [-5.93, 9.82, 20.78], [-4.39, 6.56, 20.75], [-4.37, 8.47, 20.89], [-4.42, 10.99, 20.9], [-5.9, 6.45, 22.1], [-6.04, 9.52, 22.71], [-5.95, 6.38, 23.97], [-4.68, 9.67, 23.94], [-4.71, 11.6, 23.75], [-4.55, 7.64, 24.24], [-5.92, 9.65, 25.21], [-2.95, 6.48, 6.57], [-2.95, 9.73, 8.02], [-1.46, 6.49, 7.63], [-1.47, 8.51, 7.7], [-4.43, 4.46, 7.7], [-2.96, 6.49, 9.11], [-2.96, 9.73, 9.82], [-2.95, 6.49, 10.96], [-1.48, 9.73, 11.18], [-4.44, 5.19, 11.07], [-1.48, 7.79, 11.07], [-2.96, 9.73, 12.35], [-2.96, 6.49, 13.06], [-2.96, 9.73, 14.33], [-1.48, 6.49, 14.33], [-1.48, 8.46, 14.33], [-4.44, 4.51, 14.33], [-2.96, 6.49, 15.6], [-2.96, 9.73, 16.3], [-2.96, 6.49, 17.57], [-1.48, 9.73, 17.57], [-4.44, 5.22, 17.57], [-1.48, 7.76, 17.57], [-2.96, 9.73, 18.84], [-2.96, 6.49, 19.55], [-2.91, 9.75, 20.65], [-1.39, 6.47, 20.9], [-1.52, 8.5, 20.86], [-4.45, 4.53, 20.92], [-2.92, 6.6, 22.15], [-2.82, 9.52, 23.75], [-2.95, 6.53, 23.98], [-4.7, 3.62, 25.13], [-4.16, 5.23, 24.11], [-1.67, 7.54, 25.31], [-6.1, 5.28, 25.52], [-8.86, 6.48, 6.57], [0.0, 3.24, 8.02], [-7.38, 6.49, 7.63], [-7.39, 8.51, 7.7], [1.48, 4.46, 7.7], [0.0, 0.0, 9.11], [0.0, 3.24, 9.82], [-8.86, 6.49, 10.96], [1.48, 3.24, 11.18], [1.48, 5.19, 11.07], [-7.39, 7.79, 11.07], [-0.0, 3.24, 12.35], [0.0, 0.0, 13.06], [-0.0, 3.24, 14.33], [-7.39, 6.49, 14.33], [-7.39, 8.46, 14.33], [1.48, 4.51, 14.33], [0.0, 0.0, 15.6], [-0.0, 3.24, 16.3], [0.0, 0.0, 17.57], [1.48, 3.24, 17.57], [1.48, 5.22, 17.57], [-7.39, 7.76, 17.57], [-0.0, 3.24, 18.84], [0.0, 0.0, 19.55], [-0.02, 3.21, 20.89], [-7.4, 6.55, 20.73], [-7.39, 8.44, 20.77], [1.5, 4.51, 20.84], [-0.06, 0.13, 22.04], [-0.01, 3.12, 22.83], [2.89, 6.44, 23.82], [-7.45, 9.56, 24.14], [1.48, 5.12, 24.28], [-7.43, 7.58, 24.16], [0.07, 3.12, 25.43], [0.01, 6.48, 6.57], [-2.95, 3.24, 8.02], [1.5, 6.49, 7.63], [-1.47, 2.03, 7.7], [-1.47, 4.46, 7.7], [0.0, 6.49, 9.11], [-2.96, 3.24, 9.82], [0.01, 6.49, 10.96], [-1.48, 3.24, 11.18], [-1.48, 5.19, 11.07], [-1.48, 1.3, 11.07], [-2.96, 3.24, 12.35], [-0.0, 6.49, 13.06], [-2.96, 3.24, 14.33], [1.48, 6.49, 14.33], [-1.48, 1.97, 14.33], [-1.48, 4.51, 14.33], [-0.0, 6.49, 15.6], [-2.96, 3.24, 16.3], [-0.0, 6.49, 17.57], [-1.48, 3.24, 17.57], [-1.48, 5.22, 17.57], [-1.48, 1.27, 17.57], [-2.96, 3.24, 18.84], [-0.0, 6.49, 19.55], [-2.96, 3.27, 20.92], [1.4, 6.54, 20.78], [-1.47, 1.99, 20.74], [-1.47, 4.53, 20.85], [0.01, 6.54, 22.05], [-2.79, 3.11, 22.76], [0.05, 6.14, 24.83], [-1.68, 3.08, 24.15], [-1.45, 5.26, 24.14], [1.36, 7.6, 24.44], [-2.94, 3.3, 25.43], [1.51, 3.98, 43.83], [1.25, 5.5, 43.38], [2.39, 6.62, 43.26], [-0.23, 5.83, 42.66], [-0.72, 7.46, 42.42], [-8.2, 6.73, 42.16], [-0.42, 3.13, 41.86], [-6.64, 10.26, 41.23], [-1.18, 2.01, 40.77], [-0.11, 0.67, 40.7], [-5.25, 11.39, 39.22], [-8.53, 6.57, 39.15], [-0.32, 5.25, 38.64], [1.95, 6.75, 38.08], [-1.48, 1.88, 37.74], [0.88, 5.5, 37.56], [1.79, 4.09, 37.23], [-4.41, 11.23, 36.67], [-0.94, 7.29, 36.15], [0.12, 5.96, 36.08], [0.88, 3.7, 34.61], [0.57, 5.37, 34.53], [1.88, 6.21, 34.02], [-0.78, 5.56, 33.46], [-1.25, 7.17, 33.12], [-8.75, 6.47, 32.94], [-4.88, 11.54, 32.61], [-7.14, 10.03, 32.05], [-1.7, 1.76, 31.54], [2.29, 6.89, 31.48], [-5.83, 11.12, 29.97], [2.79, 6.31, 29.92], [-0.88, 5.01, 29.23], [1.43, 6.51, 28.84], [-2.05, 1.62, 28.54], [0.38, 5.28, 28.19], [1.25, 3.85, 27.89], [-4.97, 11.07, 27.46], [-1.5, 7.08, 26.92], [-0.26, 5.9, 26.71], [-0.46, 8.31, 43.83], [-3.68, 3.34, 43.38], [-2.54, 4.45, 43.26], [-2.2, 10.16, 42.66], [-5.65, 5.3, 42.42], [-1.3, 4.57, 42.16], [-2.39, 7.46, 41.86], [0.26, 8.1, 41.23], [-3.15, 6.34, 40.77], [-2.09, 5.0, 40.7], [-1.3, 2.74, 39.22], [-1.63, 4.41, 39.15], [-2.29, 9.57, 38.64], [-2.98, 4.59, 38.08], [-3.45, 6.2, 37.74], [-4.05, 3.34, 37.56], [-0.18, 8.41, 37.23], [-0.47, 2.58, 36.67], [-5.87, 5.13, 36.15], [-4.81, 3.8, 36.08], [-1.09, 8.02, 34.61], [-4.36, 3.21, 34.53], [-3.05, 4.05, 34.02], [-2.75, 9.88, 33.46], [-6.18, 5.0, 33.12], [-1.85, 4.31, 32.94], [-0.94, 2.89, 32.61], [-0.24, 7.87, 32.05], [-3.66, 6.09, 31.52], [-2.57, 4.77, 31.44], [-1.86, 2.49, 30.01], [-2.13, 4.17, 29.87], [-2.83, 9.35, 29.5], [-3.53, 4.34, 28.87], [-3.98, 5.95, 28.53], [-1.64, 9.56, 28.4], [-0.76, 8.14, 28.05], [-1.12, 2.45, 27.51], [-6.38, 4.86, 27.07], [-2.44, 9.95, 26.95], [-5.39, 6.14, 43.83], [-5.65, 7.66, 43.38], [-4.51, 8.78, 43.26], [-7.13, 7.99, 42.66], [1.25, 3.14, 42.42], [-3.27, 8.89, 42.16], [-4.36, 11.78, 41.86], [-4.67, 5.94, 41.23], [-5.12, 10.66, 40.77], [-4.06, 9.32, 40.7], [-3.27, 7.07, 39.22], [-3.6, 8.74, 39.15], [-7.22, 7.41, 38.64], [-4.95, 8.92, 38.08], [-5.43, 10.53, 37.74], [-6.02, 7.67, 37.56], [-5.11, 6.25, 37.23], [-2.44, 6.9, 36.67], [1.03, 2.97, 36.15], [-6.78, 8.12, 36.08], [-6.02, 5.86, 34.61], [-6.33, 7.54, 34.53], [-5.02, 8.38, 34.02], [-7.68, 7.72, 33.46], [0.72, 2.84, 33.12], [-3.82, 8.63, 32.94], [-2.91, 7.22, 32.61], [-5.17, 5.71, 32.05], [-5.65, 10.42, 31.52], [-4.61, 9.07, 31.48], [-3.79, 6.83, 29.99], [-4.16, 8.5, 29.92], [-7.67, 7.12, 29.6], [-5.49, 8.67, 28.83], [-5.99, 10.27, 28.46], [-6.62, 7.4, 28.34], [-5.63, 5.99, 28.11], [-2.98, 6.59, 27.38], [0.43, 2.57, 26.98], [-7.51, 7.71, 26.99]], "relaxed_positions_A": [[-5.9, 6.48, 6.57], [-5.91, 9.73, 8.02], [-4.42, 6.49, 7.63], [-4.43, 8.51, 7.7], [-4.43, 10.95, 7.7], [-5.91, 6.49, 9.11], [-5.91, 9.73, 9.82], [-5.9, 6.49, 10.96], [-4.44, 9.73, 11.18], [-4.44, 11.67, 11.07], [-4.44, 7.79, 11.07], [-5.91, 9.73, 12.35], [-5.91, 6.49, 13.06], [-5.91, 9.73, 14.33], [-4.44, 6.49, 14.33], [-4.44, 8.46, 14.33], [-4.44, 11.0, 14.33], [-5.91, 6.49, 15.6], [-5.91, 9.73, 16.3], [-5.91, 6.49, 17.57], [-4.44, 9.73, 17.57], [-4.44, 11.71, 17.57], [-4.44, 7.76, 17.57], [-5.91, 9.73, 18.84], [-5.91, 6.49, 19.55], [-5.94, 9.8, 20.8], [-4.4, 6.52, 20.78], [-4.38, 8.48, 20.88], [-4.42, 10.99, 20.9], [-5.91, 6.46, 22.09], [-6.04, 9.56, 22.72], [-5.96, 6.4, 24.01], [-4.68, 9.65, 23.96], [-4.7, 11.62, 23.79], [-4.55, 7.65, 24.22], [-5.92, 9.66, 25.23], [-2.95, 6.48, 6.57], [-2.95, 9.73, 8.02], [-1.46, 6.49, 7.63], [-1.47, 8.51, 7.7], [-4.43, 4.46, 7.7], [-2.96, 6.49, 9.11], [-2.96, 9.73, 9.82], [-2.95, 6.49, 10.96], [-1.48, 9.73, 11.18], [-4.44, 5.19, 11.07], [-1.48, 7.79, 11.07], [-2.96, 9.73, 12.35], [-2.96, 6.49, 13.06], [-2.96, 9.73, 14.33], [-1.48, 6.49, 14.33], [-1.48, 8.46, 14.33], [-4.44, 4.51, 14.33], [-2.96, 6.49, 15.6], [-2.96, 9.73, 16.3], [-2.96, 6.49, 17.57], [-1.48, 9.73, 17.57], [-4.44, 5.22, 17.57], [-1.48, 7.76, 17.57], [-2.96, 9.73, 18.84], [-2.96, 6.49, 19.55], [-2.93, 9.73, 20.67], [-1.4, 6.45, 20.89], [-1.53, 8.49, 20.86], [-4.45, 4.52, 20.92], [-2.92, 6.6, 22.14], [-2.81, 9.56, 23.78], [-2.93, 6.52, 23.99], [-4.71, 3.68, 25.16], [-4.16, 5.24, 24.09], [-1.68, 7.5, 25.32], [-6.05, 5.33, 25.56], [-8.86, 6.48, 6.57], [0.0, 3.24, 8.02], [-7.38, 6.49, 7.63], [-7.39, 8.51, 7.7], [1.48, 4.46, 7.7], [0.0, 0.0, 9.11], [0.0, 3.24, 9.82], [-8.86, 6.49, 10.96], [1.48, 3.24, 11.18], [1.48, 5.19, 11.07], [-7.39, 7.79, 11.07], [0.0, 3.24, 12.35], [0.0, 0.0, 13.06], [0.0, 3.24, 14.33], [-7.39, 6.49, 14.33], [-7.39, 8.46, 14.33], [1.48, 4.51, 14.33], [0.0, 0.0, 15.6], [0.0, 3.24, 16.3], [0.0, 0.0, 17.57], [1.48, 3.24, 17.57], [1.48, 5.22, 17.57], [-7.39, 7.76, 17.57], [0.0, 3.24, 18.84], [0.0, 0.0, 19.55], [-0.02, 3.23, 20.93], [-7.39, 6.54, 20.76], [-7.39, 8.44, 20.77], [1.49, 4.51, 20.85], [-0.06, 0.1, 22.06], [-0.0, 3.13, 22.83], [2.89, 6.44, 23.86], [-7.45, 9.6, 24.17], [1.47, 5.13, 24.29], [-7.43, 7.6, 24.14], [0.05, 3.13, 25.44], [0.01, 6.48, 6.57], [-2.95, 3.24, 8.02], [1.5, 6.49, 7.63], [-1.47, 2.03, 7.7], [-1.47, 4.46, 7.7], [0.0, 6.49, 9.11], [-2.96, 3.24, 9.82], [0.01, 6.49, 10.96], [-1.48, 3.24, 11.18], [-1.48, 5.19, 11.07], [-1.48, 1.3, 11.07], [-2.96, 3.24, 12.35], [0.0, 6.49, 13.06], [-2.96, 3.24, 14.33], [1.48, 6.49, 14.33], [-1.48, 1.97, 14.33], [-1.48, 4.51, 14.33], [0.0, 6.49, 15.6], [-2.96, 3.24, 16.3], [0.0, 6.49, 17.57], [-1.48, 3.24, 17.57], [-1.48, 5.22, 17.57], [-1.48, 1.27, 17.57], [-2.96, 3.24, 18.84], [0.0, 6.49, 19.55], [-2.97, 3.24, 20.98], [1.4, 6.55, 20.8], [-1.46, 1.98, 20.74], [-1.47, 4.53, 20.86], [0.01, 6.54, 22.04], [-2.77, 3.09, 22.77], [0.02, 6.12, 24.89], [-1.67, 3.04, 24.23], [-1.45, 5.25, 24.14], [1.35, 7.59, 24.45], [-2.95, 3.32, 25.44], [1.48, 3.98, 43.85], [1.22, 5.5, 43.41], [2.36, 6.61, 43.28], [-0.26, 5.83, 42.68], [-0.75, 7.46, 42.44], [-8.23, 6.73, 42.19], [-0.45, 3.13, 41.89], [-6.67, 10.26, 41.25], [-1.21, 2.01, 40.79], [-0.14, 0.67, 40.72], [-5.28, 11.39, 39.24], [-8.56, 6.57, 39.17], [-0.35, 5.25, 38.66], [1.92, 6.75, 38.1], [-1.51, 1.87, 37.77], [0.85, 5.5, 37.58], [1.76, 4.09, 37.25], [-4.44, 11.23, 36.69], [-0.97, 7.29, 36.18], [0.09, 5.96, 36.1], [0.85, 3.7, 34.63], [0.54, 5.37, 34.55], [1.85, 6.21, 34.04], [-0.81, 5.56, 33.48], [-1.28, 7.16, 33.14], [-8.78, 6.47, 32.96], [-4.91, 11.54, 32.63], [-7.17, 10.03, 32.07], [-1.73, 1.76, 31.57], [2.26, 6.89, 31.49], [-5.85, 11.11, 29.99], [2.76, 6.32, 29.95], [-0.91, 5.0, 29.25], [1.41, 6.5, 28.85], [-2.07, 1.62, 28.56], [0.36, 5.26, 28.24], [1.23, 3.84, 27.9], [-5.0, 11.06, 27.44], [-1.53, 7.06, 26.94], [-0.3, 5.87, 26.73], [-0.49, 8.31, 43.85], [-3.71, 3.33, 43.41], [-2.57, 4.45, 43.28], [-2.23, 10.15, 42.68], [-5.68, 5.3, 42.44], [-1.33, 4.57, 42.19], [-2.42, 7.46, 41.89], [0.23, 8.1, 41.25], [-3.18, 6.34, 40.79], [-2.12, 4.99, 40.72], [-1.33, 2.74, 39.24], [-1.66, 4.41, 39.17], [-2.32, 9.57, 38.66], [-3.01, 4.59, 38.1], [-3.48, 6.2, 37.77], [-4.08, 3.34, 37.58], [-0.21, 8.41, 37.25], [-0.5, 2.58, 36.69], [-5.9, 5.13, 36.18], [-4.84, 3.8, 36.1], [-1.12, 8.02, 34.63], [-4.39, 3.21, 34.55], [-3.08, 4.05, 34.04], [-2.78, 9.88, 33.48], [-6.21, 5.0, 33.14], [-1.88, 4.3, 32.96], [-0.97, 2.89, 32.63], [-0.27, 7.87, 32.07], [-3.69, 6.09, 31.55], [-2.6, 4.77, 31.46], [-1.88, 2.49, 30.02], [-2.16, 4.17, 29.9], [-2.86, 9.35, 29.49], [-3.54, 4.33, 28.87], [-4.02, 5.95, 28.56], [-1.67, 9.55, 28.4], [-0.78, 8.13, 28.05], [-1.13, 2.41, 27.5], [-6.41, 4.86, 27.1], [-2.48, 9.95, 26.94], [-5.42, 6.14, 43.85], [-5.68, 7.66, 43.41], [-4.54, 8.78, 43.28], [-7.16, 7.99, 42.68], [1.23, 3.13, 42.44], [-3.3, 8.89, 42.19], [-4.39, 11.78, 41.89], [-4.7, 5.93, 41.25], [-5.15, 10.66, 40.79], [-4.09, 9.32, 40.72], [-3.3, 7.06, 39.24], [-3.63, 8.74, 39.17], [-7.25, 7.41, 38.66], [-4.98, 8.91, 38.1], [-5.45, 10.52, 37.77], [-6.05, 7.66, 37.58], [-5.14, 6.25, 37.25], [-2.47, 6.9, 36.69], [1.0, 2.97, 36.18], [-6.81, 8.12, 36.1], [-6.05, 5.86, 34.63], [-6.36, 7.54, 34.55], [-5.05, 8.37, 34.04], [-7.71, 7.72, 33.48], [0.69, 2.84, 33.14], [-3.85, 8.63, 32.96], [-2.94, 7.22, 32.63], [-5.2, 5.7, 32.07], [-5.68, 10.41, 31.55], [-4.63, 9.06, 31.49], [-3.8, 6.83, 30.0], [-4.19, 8.5, 29.93], [-7.72, 7.14, 29.59], [-5.51, 8.66, 28.82], [-6.0, 10.27, 28.48], [-6.65, 7.41, 28.35], [-5.67, 5.98, 28.14], [-3.03, 6.59, 27.38], [0.42, 2.55, 27.01], [-7.51, 7.7, 26.97]], "largest_force_eV_per_A": 0.035}, "notes_on_the_results": {"warnings": ["The interface has rearranged, moving an atom of O in TiO₂ by 2.1 Å. The work includes that, and another search could end elsewhere."]}, "run_times": ["structure search with the learned potential PET-MAD and D3 (264 atoms): 1,030 s on 16 vCPUs (AMD EPYC).", "r²SCAN+rVV10 potentials and edges of a bulk crystal in our DFT code, 2 runs (6 to 10 atoms): 4 to 12 s each on 16 vCPUs (AMD EPYC).", "HSE06 band edges of a bulk crystal in our DFT code, 2 runs (6 to 10 atoms): 6 to 7 s each on 16 vCPUs (AMD EPYC).", "r²SCAN+rVV10 relaxation of a slab in our DFT code, 3 runs (120 to 264 atoms): 63 to 1,686 s each on 16 vCPUs (AMD EPYC, Intel Xeon).", "r²SCAN+rVV10 single point of a slab in our DFT code, 3 runs (120 to 264 atoms): 40 to 302 s each on 16 vCPUs (AMD EPYC)."]}